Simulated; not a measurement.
{"property": "cleavage", "host": "ScN", "host_structure": "rock-salt", "plane": "(1 1 1)", "series": ["The cleavage of rock-salt ScN", "The cleavage of rock-salt crystals on (1 1 1)"], "definition": "The work of separation is the energy to part the crystal at a cut, per unit area, and so is the sum of the two new faces' energies. The rigid one moves the two sides apart with no atom relaxed, and the traction is its slope with the opening. The cut is the one with the lowest relaxed work that was found in the plane's own cell, and the lowest work also counts any wider cell that was searched. Griffith's toughness is the stress intensity at which a sharp mode-I crack on this plane releases the lowest work, by anisotropic elasticity in plane strain. It is given as a range over the directions of the crack's front. It leaves out lattice trapping and plastic flow, so a ductile metal's real toughness is far higher. The z axis is the plane's normal, so a slab's upper face is (1 1 1).", "method": "r²SCAN in VASP 6.6.1 (a patched build), on 12 atoms that are 15.6 Å thick, in a cell of 3.18 × 3.18 Å at 60°, with about 12.5 Å of vacuum once they're apart. The learned potential PET-MAD ranked 1 cut of the plane's own cell, and searched the lowest for other forms, in 58 relaxations from shakes and bursts of heat. It searched 1 doubled cell and the 2×2 one likewise, for reconstructions and stepped cuts, in 2738 more. r²SCAN then relaxed the starts that are listed, and every value and structure here is DFT's. No atom was added or removed, and a reconstruction of a longer period would be missed. Forms in which N or O pairs as in a molecule were left out, where there was any other. Proposed forms in which a layer peels off were left out, since in a metastable crystal they begin another phase. So were clean faces on which the search's heat or hard shakes had put an atom on another element's site, or sunk one metal below another, which takes diffusion. The slab's middle, with 4 of its atoms, was held as in the crystal. The rest was relaxed on 25 k-points, and the energy is on 48 k-points, with Gaussian smearing of 0.07 eV and, where its faces differ, a dipole correction. A relaxation had that only if the slab has a gap and its two vacuum levels differ by over 1 eV. The closed cell has the same points in the plane, and its cut was opened by lengthening its third vector. All values are from plane waves to 600 eV and the PAW datasets Sc_sv_GW and N_GW_new. Stresses were corrected for the basis's Pulay stress. Moments, parallel on each face, were tried on the atoms that lose bonds, in the rigid cut and in any low slab with a gap under 0.6 eV. A magnetic state is given if it's over 4 meV lower, so where moments are just setting in, a traction can be too high by a few per cent of the peak. PBEsol and r²SCAN+rVV10 repeated the key energies, and the traction at r²SCAN's peak, as single points on its structures, strained to their own lattices, but for r²SCAN+rVV10, which is on r²SCAN's. HSE06 repeated the relaxed work on the unstrained structures and 25 k-points, with r²SCAN's change to the finer mesh added. The other functionals had the starting moments of r²SCAN's magnetic states, and tried no others. Bader's charges are from critic2. Neighbours are listed out to 2.74 Å, or to 1.22 times the nearest one's distance if that is more, and gaps are those on the k-mesh. There is no spin–orbit coupling, zero-point motion or temperature.", "known_errors": "On the cases calculated so far, the main method missed its check against published measurements, most of them taken from abstracts or at second hand: Griffith's toughness was off by 31% (0.18 MPa√m) at the median of 37 measured planes of brittle crystals, and too low in 25, and the order was right in 92% of the pairs whose measurements differ by over 30%. The plane of lowest toughness was one that is seen to cleave most readily in 36 of 47 crystals. In a sample of planes, a finer k-mesh or a thicker slab moved the work by under 1%, but by 3% where a face reconstructs deeply. Single points in a second code, our DFT code, on the same structures gave most works within 2%, and all within about 4%. With dispersion a slab still attracts its images: twice the vacuum raised such functionals' works by up to 0.013 J/m², which is 3% of a layered crystal's. A harder search of the wider cells was then added wherever a wider form competes, except in metallic elements, but such a plane may have a still lower one. The traction is that of the cut of the lowest rigid work, and on the learned potential another cut's peak is over 10% lower in 4% of planes.", "doubts": ["Some of these results are doubtful; see the notes after them."], "rigid_work_of_separation_J_per_m2": {"r2SCAN": 12.24, "PBEsol": 12.22, "r2SCAN+rVV10": 12.68}, "relaxed_work_of_separation_J_per_m2": {"r2SCAN": 11.37, "PBEsol": 11.45, "r2SCAN+rVV10": 11.83, "HSE06": 11.77}, "relaxed_work_of_separation_in_a_wider_cell_J_per_m2": {"r2SCAN": 5.71, "PBEsol": 5.68, "r2SCAN+rVV10": 6.25, "HSE06": null}, "agreement_on_the_lowest_work": "The methods span 0.57 J/m², or 10% of their mean size.", "peak_traction_GPa": {"r2SCAN": 80.4, "PBEsol": 76.7, "r2SCAN+rVV10": 81.5}, "agreement_on_the_traction": "The methods span 4.8 GPa, or 6% of their mean size.", "opening_at_the_peak_r2SCAN_ang": 0.75, "Griffith_toughness_r2SCAN_MPa_sqrt_m": [1.55, 1.55], "stiffness_along_the_normal_r2SCAN_GPa": 454, "cut": {"bonds_broken_in_the_cell": "3 Sc–N of 2.25 Å", "outermost_atoms": "1 Sc on the upper face and 1 N on the lower", "gap_between_its_atomic_planes_ang": 1.3, "bonds_broken_per_nm2": 34.3, "rigid_work_per_broken_bond_r2SCAN_eV": 2.23}, "perfect_crystal_r2SCAN": {"space_group": "Fm-3m (225)", "conventional_cell_to_which_the_indices_refer": {"a_ang": 4.497}, "gap_eV": 0.33, "atoms": [{"element": "N", "neighbours_ang": "6 Sc at 2.249", "bader_charge_e": -1.87}, {"element": "Sc", "neighbours_ang": "6 N at 2.249", "bader_charge_e": 1.87}]}, "rigid_opening_r2SCAN": {"columns": ["opening_ang", "energy_J_per_m2", "traction_GPa", "gap_eV", "largest_moment_muB"], "rows": ["0 | 0.0 | -0.01 | 0.33 | –", "0.15 | 0.258 | 33.4 | 0.23 | –", "0.3 | 0.951 | 56.7 | 0.0 | –", "0.45 | 1.91 | 70.8 | 0.0 | –", "0.6 | 3.031 | 77.6 | 0.0 | –", "0.75 | 4.222 | 80.4 | 0.0 | –", "0.8 | 4.624 | 80.2 | 0.0 | –", "1.05 | 6.485 | 67.5 | 0.0 | 0.38", "1.4 | 8.533 | 48.0 | 0.0 | 0.62", "1.9 | 10.288 | 24.6 | 0.0 | 0.8", "2.6 | 11.371 | 7.98 | 0.0 | 0.93", "3.6 | 11.794 | 2.36 | 0.0 | 1.01", "apart | 12.236 | – | 0.0 | 1.11"]}, "starts_on_the_coarser_mesh_r2SCAN": [{"start": "the rigid cut", "work_J_per_m2": 12.72}, {"start": "the potential's lowest", "work_J_per_m2": 11.95}, {"start": "a trial of moments", "work_J_per_m2": 11.39}, {"start": "a trial of moments", "work_J_per_m2": 11.5}, {"start": "a shake of the best", "work_J_per_m2": 11.37, "ended": "as the one given"}, {"start": "the potential's lowest", "cells": 4, "cut": "another, which is stepped", "work_J_per_m2": 5.71, "ended": "as the one given"}, {"start": "the potential's lowest", "cells": 2, "cut": "another, which is stepped", "work_J_per_m2": 6.87}, {"start": "the potential's lowest", "cells": 2, "work_J_per_m2": 10.27}, {"start": "a trial of moments", "cells": 2, "work_J_per_m2": 9.78}, {"start": "a shake of the best", "cells": 4, "cut": "another, which is stepped", "work_J_per_m2": 5.71}], "relaxed_slab_r2SCAN": {"slab_gap_eV": 0.0, "work_function_eV": {"upper_face": 3.54, "lower_face": 6.96}, "moment_muB_per_cell": 2.67, "outermost_atoms_of_the_upper_face": [{"element": "Sc", "depth_ang": 0.0, "moved_outwards_ang": -0.08, "moved_sideways_ang": 0.0, "neighbours_ang": "3 N at 2.143", "bader_charge_e": 1.17, "moment_muB": 0.32}, {"element": "N", "depth_ang": 1.11, "moved_outwards_ang": 0.11, "moved_sideways_ang": 0.0, "neighbours_ang": "3 Sc at 2.143, 3 Sc at 2.336", "bader_charge_e": -1.97, "moment_muB": -0.01}], "outermost_atoms_of_the_lower_face": [{"element": "N", "depth_ang": 0.0, "moved_outwards_ang": -0.23, "moved_sideways_ang": 0.03, "neighbours_ang": "1 Sc at 2.047, 2 Sc at 2.107", "bader_charge_e": -1.05, "moment_muB": 0.88}, {"element": "Sc", "depth_ang": 0.99, "moved_outwards_ang": 0.07, "moved_sideways_ang": 0.01, "neighbours_ang": "1 N at 2.047, 2 N at 2.107, 2 N at 2.300, 1 N at 2.325", "bader_charge_e": 1.87, "moment_muB": 0.01}, {"element": "N", "depth_ang": 2.39, "moved_outwards_ang": -0.03, "moved_sideways_ang": 0.01, "neighbours_ang": "1 Sc at 2.206, 2 Sc at 2.217, 2 Sc at 2.300, 1 Sc at 2.325", "bader_charge_e": -1.79, "moment_muB": 0.15}], "structure": {"cell_ang": [[3.18, 0.0, 0.0], [1.59, 2.754, 0.0], [0.0, 0.0, 26.8]], "atoms_ang": ["N -1.564 -0.934 6.486", "Sc 1.577 0.925 7.478", "N 0.005 -0.004 8.877", "Sc 3.177 1.837 10.113", "N 1.590 0.917 11.443", "Sc 4.770 2.753 12.741", "N 3.180 1.835 14.040", "Sc 6.360 3.671 15.338", "N 4.770 2.753 16.695", "Sc 7.949 4.590 17.902", "N 6.358 3.672 19.347", "Sc 9.538 5.509 20.452"]}}, "slab_in_the_wider_cell_r2SCAN": {"cell": "6.36 × 6.36 Å at 60°", "sort": "a stepped cut, which shares the atoms otherwise between the sides", "slab_gap_eV": 0.8, "ionisation_energy_of_the_highest_filled_level_which_may_be_a_surface_state_eV": {"upper_face": 2.55, "lower_face": 4.81}, "outermost_atoms_of_the_upper_face": [{"element": "Sc", "depth_ang": 0.0, "neighbours_ang": "3 N at 2.002", "bader_charge_e": 1.69}, {"element": "N", "depth_ang": 1.09, "neighbours_ang": "1 Sc at 2.002, 2 Sc at 2.128, 1 Sc at 2.159", "bader_charge_e": -1.77}, {"element": "Sc", "depth_ang": 1.92, "neighbours_ang": "3 N at 2.159, 3 N at 2.474", "bader_charge_e": 1.93}, {"element": "Sc", "depth_ang": 2.36, "neighbours_ang": "2 N at 2.128, 1 N at 2.150, 2 N at 2.216", "bader_charge_e": 1.8}], "outermost_atoms_of_the_lower_face": [{"element": "N", "depth_ang": 0.0, "neighbours_ang": "3 Sc at 2.007", "bader_charge_e": -1.72}, {"element": "Sc", "depth_ang": 1.11, "neighbours_ang": "1 N at 2.007, 2 N at 2.101, 1 N at 2.209", "bader_charge_e": 1.76}, {"element": "N", "depth_ang": 2.05, "neighbours_ang": "3 Sc at 2.209, 3 Sc at 2.392", "bader_charge_e": -1.97}, {"element": "N", "depth_ang": 2.34, "neighbours_ang": "2 Sc at 2.101, 1 Sc at 2.194, 2 Sc at 2.211", "bader_charge_e": -1.78}], "structure": {"cell_ang": [[6.36, 0.0, 0.0], [3.18, 5.508, 0.0], [0.0, 0.0, 29.4]], "atoms_ang": ["N -1.590 -0.918 6.580", "N 1.590 2.847 8.917", "N 3.261 -0.047 8.917", "N 4.771 2.754 8.626", "Sc 3.143 1.814 10.106", "Sc 3.037 3.755 7.693", "Sc 4.771 0.751 7.693", "Sc 6.505 3.755 7.693", "N -0.080 -0.047 8.917", "N 3.199 3.661 11.457", "N 4.771 0.939 11.457", "N 6.342 3.661 11.457", "Sc 4.771 2.754 12.741", "Sc 4.771 4.633 10.106", "Sc 6.398 1.814 10.106", "Sc 7.951 4.590 10.250", "N 1.590 0.918 11.393", "N 4.771 4.590 14.040", "N 6.361 1.836 14.040", "N 7.951 4.590 14.040", "Sc 6.361 3.672 15.338", "Sc 6.361 5.508 12.741", "Sc 7.951 2.754 12.741", "Sc 9.541 5.508 12.741", "N 3.181 1.836 14.040", "N 6.361 5.508 16.636", "N 7.951 2.754 16.636", "N 9.541 5.508 16.636", "Sc 7.951 4.590 17.957", "Sc 7.951 6.426 15.338", "Sc 9.541 3.672 15.338", "Sc 11.131 6.426 15.338", "N 4.771 2.754 16.636", "N 7.951 6.399 19.247", "N 9.517 3.685 19.247", "N 11.131 6.426 19.183", "Sc 9.618 5.552 20.437", "Sc 9.516 7.358 17.926", "Sc 11.131 4.561 17.926", "Sc 12.745 7.358 17.926", "N 6.384 3.685 19.247", "N 9.678 7.264 21.700", "N 11.131 4.748 21.700", "N 12.583 7.264 21.700", "Sc 11.131 6.426 22.792", "Sc 11.131 8.172 20.437", "Sc 12.643 5.552 20.437", "Sc 14.311 8.262 20.874"]}}, "notes_on_the_results": {"doubts": ["HSE06 ended with another total moment than r²SCAN's, so its value may be another state's.", "The narrow slab's relaxation reaches its held middle, whose bonds changed by up to 1.6% and whose forces reach 0.9 eV/Å. So a thicker slab may give a lower work.", "The narrow slab relaxed without the dipole correction, though its faces' levels differ by 3.4 eV. With it its ions would move a little, and those levels with them.", "The cut's two faces differ, and charge or a field can pass between them through so thin a slab. The work may then depend on its thickness. The rigid cut has no gap, as is usual for a polar cut, whose work may be much lower with a stepped cut in a larger cell than was searched.", "HSE06 gave no result in the wider cell. One of its runs didn't converge, or ran out of time, from either of two starts."]}, "run_times": ["r²SCAN relaxation of the crystal, in VASP (2 atoms): 120 s on 16 vCPUs (Intel Xeon).", "a search of cuts and their faces on the learned potential PET-MAD (12 atoms): 75 s on 16 vCPUs (AMD EPYC).", "r²SCAN relaxation of a slab, in VASP, 8 runs (12 to 24 atoms): 251 to 1,860 s each on 16 vCPUs (AMD EPYC, Intel Xeon).", "r²SCAN trial of moments, in VASP, 4 runs (12 to 24 atoms): 528 to 3,325 s each on 16 vCPUs (AMD EPYC, Intel Xeon).", "r²SCAN relaxation of a slab, from a shake, in VASP (12 atoms): 1,498 s on 16 vCPUs (Intel Xeon).", "r²SCAN single point of the closed cell, in VASP, 2 runs (12 atoms): 39 to 49 s each on 16 vCPUs (AMD EPYC, Intel Xeon).", "r²SCAN single point of a slab, in VASP, 3 runs (12 atoms): 210 to 1,639 s each on 16 vCPUs (AMD EPYC, Intel Xeon).", "r²SCAN single point of a partly opened cut, in VASP, 11 runs (12 atoms): 57 to 252 s each on 16 vCPUs (AMD EPYC, Intel Xeon).", "PBEsol relaxation of the crystal, in VASP (2 atoms): 17 s on 16 vCPUs (AMD EPYC).", "PBEsol single point of the closed cell, in VASP (12 atoms): 17 s on 16 vCPUs (AMD EPYC).", "PBEsol single point of a slab, in VASP, 3 runs (12 atoms): 279 to 1,177 s each on 16 vCPUs (AMD EPYC, Intel Xeon).", "PBEsol single point of a partly opened cut, in VASP (12 atoms): 42 s on 16 vCPUs (AMD EPYC).", "r²SCAN+rVV10 single point of the closed cell, in VASP (12 atoms): 51 s on 16 vCPUs (Intel Xeon).", "r²SCAN+rVV10 single point of a slab, in VASP, 2 runs (12 atoms): 577 to 803 s each on 16 vCPUs (AMD EPYC).", "r²SCAN+rVV10 single point of a partly opened cut, in VASP (12 atoms): 329 s on 16 vCPUs (AMD EPYC).", "HSE06 single point of the closed cell, in VASP (12 atoms): 762 s on 32 vCPUs (AMD EPYC).", "HSE06 single point of a slab, in VASP, 2 runs (12 to 48 atoms): 8,720 to 12,550 s each on 32 vCPUs (AMD EPYC, Intel Xeon).", "a search of faces in a wider cell on the learned potential PET-MAD, 8 runs (24 to 48 atoms): 523 to 5,278 s each on 16 vCPUs (AMD EPYC, Intel Xeon).", "r²SCAN relaxation of a slab, in VASP, 3 runs (48 atoms): 1,309 to 1,574 s each on 32 vCPUs (AMD EPYC, Intel Xeon).", "r²SCAN relaxation of a slab, from a shake, in VASP (48 atoms): 2,944 s on 32 vCPUs (AMD EPYC).", "r²SCAN single point of a slab, in VASP, 5 runs (48 atoms): 326 to 5,686 s each on 32 vCPUs (AMD EPYC).", "PBEsol single point of a slab, in VASP, 2 runs (48 atoms): 748 to 5,065 s each on 32 vCPUs (AMD EPYC).", "r²SCAN+rVV10 single point of a slab, in VASP, 2 runs (48 atoms): 644 to 4,820 s each on 32 vCPUs (AMD EPYC).", "a single point, in VASP, with no result as it passed its time limit, 2 runs: 36,004 s each on 32 vCPUs (AMD EPYC).", "r²SCAN phonons and stiffness of the unstrained crystal, in VASP (32 atoms): 415 s on 32 vCPUs (AMD EPYC)."]}